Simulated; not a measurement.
{"formula": "Hf2NiAg3", "space_group": "P4mm", "property": "plasma frequency and Fermi velocity", "method": {"name": "r²SCAN", "program": "The DFT code and BoltzTraP2 26.3.1", "known_error": "In our tests on 28 metals, its plasma frequencies missed the measured ones by 13% in the median and were mostly too high, most of all in the magnets Fe and FeSn, at 1.7 and 2.6 times the measured."}, "notes": ["BoltzTraP2 interpolated the bands from 1680 irreducible k-points. The sums over the Fermi surface are at 300 K, without spin–orbit coupling. The plasma frequency is Drude's, unscreened. All electrons are taken to have one mean free path λ, which isn't calculated. Correlations that make electrons heavier are left out.", "These are the figures of the magnetic order that is given, and can change much with that order.", "The remaining notes are on the crystal's structure and ground state.", "r²SCAN can give a metal moments that are too large, or that the real one lacks, and can choose the wrong order."], "caution": "The crystal's structure or ground state is in some doubt; see the notes after the results.", "values": {"plasma_frequency_eV": 3.05, "rms_fermi_velocity_1e5_m_per_s": 5.18, "resistivity_times_mean_free_path_1e-16_ohm_m2": 28.8, "lowest_plasma_frequency_eV": 1.27, "highest_plasma_frequency_eV": 3.63, "resistivity_times_mean_free_path_along_best_axis_1e-16_ohm_m2": 20.6, "resistivity_times_mean_free_path_along_worst_axis_1e-16_ohm_m2": 143}, "structure": {"cell": {"a": 3.425, "c": 8.827}, "sites": [["Hf", "1a", 0, 0, 0], ["Hf", "1b", 0.5, 0.5, 0.4733], ["Ni", "1a", 0, 0, 0.3332], ["Ag", "1a", 0, 0, 0.6558], ["Ag", "1b", 0.5, 0.5, 0.1692], ["Ag", "1b", 0.5, 0.5, 0.8205]], "relaxed_in": "r²SCAN", "starting_structure": "a guess, made by putting other elements into a known structure and scaling its cell"}, "ground_state": {"method": "r²SCAN", "program": "dft", "energy_above_hull_meV_per_atom": 107, "magnetic_order": "antiferromagnetic", "kind_of_order_is_decided_in_this_method": false}, "notes_on_the_results": {"notes": ["The plasma frequency is 3.63 eV in the ab plane and 1.27 along c, with a root mean square of 3.05. On their own k-mesh, these sums have 0.23 states per eV and atom at the Fermi level.", "The resistivity times λ is 20.6 × 10⁻¹⁶ Ω m² in the ab plane and 143 along c, with a harmonic mean of 28.8.", "The remaining notes are on the crystal's structure and ground state.", "The magnetic order is undecided, since the lowest states are too close to rank with confidence."]}, "run_times": {"this_property": ["r²SCAN single point with band energies, 12 runs (12 atoms, 400 k-points, spin-polarised): from 27 s (bands at 56 k-points) to 2.1 min (bands at 560 k-points) on 16 vCPUs (AMD EPYC), summing to 18 min.", "BoltzTraP2, band interpolation and Boltzmann transport, 5 runs (12 atoms, 12 bands): from 5 s (56 irreducible k-points) to 32 s (1,680 irreducible k-points) on 4 vCPUs (AMD EPYC), summing to 59 s.", "Together these used 4.9 vCPU-hours."]}}